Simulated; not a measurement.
{"material": "P6₃/mmc PtSb(10-10) on R-3m YOF(0001)", "family": "metals on semiconductors and insulators", "design": {"substrate": "YOF", "film": "PtSb", "fit": 1}, "method": "One abrupt interface between two stoichiometric slabs in vacuum, at 0 K, with the film strained to the substrate. Indices are on the axes of each space group's standard setting. Each crystal was relaxed beforehand in r²SCAN+rVV10 in VASP. The learned potential PET-MAD ranked its faces and endings, and with D3 chose the arrangement, and but for magnetic metals and some other magnets set the film's thinning and inner displacements and each slab's far face, which DFT holds as they are. r²SCAN+rVV10 in our DFT code (PAW, 480 eV, dipole correction) relaxed up to 6 Å on each side of the interface, and the same atoms of each slab alone, for up to three pairs of endings. The values are those of the pair with the highest work of separation less the cost of its two cuts, which is the potential's less what the bare slabs gain in DFT. Band edges are those of the unstrained bulk crystals in HSE06, plus any spin–orbit shift from r²SCAN in VASP, lined up by the atoms' potentials in each slab's middle, and followed to the interface along any field there.", "check_against_measurements": {"summary": "The barriers were compared with published measurements on 249 pairs, whatever face was measured and with a pair's two barriers related by its measured gap, and were 0.45 eV off for electrons and 0.53 for holes (root mean square), with the largest misses on wide gaps. Their differences between two substrates under one metal beat predicting none, though for electrons only narrowly without the gaps of over 5 eV, but those between two metals on one substrate didn't: they were 0.44 eV off against 0.38, though 70% of those measured at 0.2 eV or more had the right sign. The works were compared with those of 62 pairs, mostly from liquid drops on ceramics or glass and then raised by 28% (the median by which the solid metals' calculated surface energies exceed their liquids' measured surface tensions), and were 0.76 J/m² too high on average, most of all on nitrides, SiC and diamond, and their differences were worse than predicting none (1.04 against 0.54 J/m²). The dipole is unchecked. Where two metals' barriers were calculated to differ by 0.65 eV or more, the measured difference was typically a third of that, so a ranking of metals is the calculation's, and may not hold in real contacts. The 25 electron barriers that were calculated at 0.6 eV or less, with 1.5 eV or more for holes, were 0.5 eV too low on average. About a fifth of the library was added after this comparison: most of its magnets, ordered alloys and semimetals, every crystal of over 24 atoms, and those with Pr, Nd or a noble gas. Eleven electron barriers with those metals, seven of them Cr's, were then 0.77 eV off, or 0.43 without Cr on BN, which was 2.2 eV too low. Three more were stopped unfinished.", "properties": {"electron barrier": {"bar": "missed, with an error in a change of substrate of 0.63 eV, against a bar of 0.40 and 1.31 for predicting no change", "least_change_taken_as_resolved": "0.65 eV"}, "hole barrier": {"bar": "missed, with an error in a change of substrate of 0.80 eV, against a bar of 0.40 and 1.71 for predicting no change", "least_change_taken_as_resolved": "0.8 eV"}}, "failed": {"a barrier's change between two metals on one substrate": "an error of 0.44 eV, against a bar of 0.40 and 0.38 for predicting no change", "work of separation": "an error in a change of 1.04 J/m², against a bar of 0.45 and 0.54 for predicting no change"}}, "known_limit": "Against measurements of liquid metals on crystals with a gap, this method's works of separation did worse than predicting no change. They are those of ideal, clean faces, and can be many times the measured ones, above all on diamond, SiC and nitrides. Our DFT code often warns that a k-mesh, which is shifted off Γ, lacks the crystal's symmetry. For 107 bulk crystals with that warning, the HSE06 gaps were within 0.1 eV of VASP's. Its effect on the slabs is untested.", "warnings": ["Nothing tests how far the two crystals would react in time, or whether this interface could be grown. Other faces, endings or oxygen contents can give very different values."], "substrate": {"formula": "YOF", "space_group": "R-3m", "lattice_lengths_A": [3.786, 3.786, 18.832], "face": "(0001)", "cells_in_the_ending": 1, "outer_planes_before_relaxing": "F, Y at 1.0 Å, O at 1.6 Å", "on_the_relaxed_bare_face": "each element's outermost atom lies at a depth of 0.0 Å for F, 1.1 Å for Y and 1.6 Å for O", "hse06_gap_eV": 6.66, "r2scan_rvv10_gap_without_spin_orbit_coupling_eV": 5.47, "spin_orbit_coupling_included": true, "bare_ionisation_energy_eV": 7.53, "bare_electron_affinity_eV": 0.87}, "film": {"formula": "PtSb", "space_group": "P6_3/mmc", "lattice_lengths_A": [4.16, 4.16, 5.52], "face": "(10-10)", "cells_in_the_ending": 1, "outer_planes_before_relaxing": "Sb, Pt₂ at 1.2 Å, Sb at 2.4 Å", "on_the_relaxed_bare_face": "each element's outermost atom lies at a depth of 0.0 Å for Sb and 1.2 Å for Pt", "note": "The lattice lengths are the unstrained crystal's, and the bare levels the strained film's.", "bare_work_function_eV": 4.62}, "fit": "5 cells of PtSb(10-10) on 9 of YOF(0001), with [2-423] along [41-50], in 111.7 Å² and 242 atoms; the film is strained by +1.4% and −4.1% in the plane and +1.5% along its normal", "values": {"electron_barrier_eV": 3.73, "hole_barrier_eV": 2.93, "work_of_separation_J_per_m2": 0.3, "shortest_distance_across_A": 3.06, "interface_dipole_eV": 0.01}, "standard_errors": {}, "definitions": {"electron_barrier_eV": "The substrate's conduction edge less the Fermi level.", "hole_barrier_eV": "The Fermi level less the substrate's valence edge.", "work_of_separation_J_per_m2": "The energy to part the interface into two relaxed slabs, with the film still strained.", "shortest_distance_across_A": "The shortest distance between an atom of the substrate and one of the film.", "interface_dipole_eV": "How far joining raises the film's levels against the substrate's, from where a common vacuum level puts them."}, "search": ["the learned potential PET-MAD, with D3's dispersion, relaxed 32 placings, and has a work of separation of 0.36 J/m² for this one", "YOF ends, before relaxing and in one cell of its face, in F, Y at 1.0 Å, O at 1.6 Å", "PtSb ends, before relaxing and in one cell of its face, in Sb, Pt₂ at 1.2 Å, Sb at 2.4 Å"], "other_endings": [], "bonding": "shortest distance across 3.06 Å (Sb–F, the film's atom first); contacts within 1.17 times their covalent radii and 0.7 Å of both atoms' shortest: Sb–Y 2.7 per nm² at 3.66–3.79 Å", "structure": {"cell_A": [[-1.893, 9.836, 0.0], [-11.358, 0.0, 0.0], [0.0, 0.0, 48.0]], "symbols": "F Y O O Y F F Y O O Y F F Y O O Y F F Y O O Y F F Y O O Y F F Y O O Y F F Y O O Y F F Y O O Y F F Y O O Y F F Y O O Y F F Y O O Y F F Y O O Y F F Y O O Y F F Y O O Y F F Y O O Y F F Y O O Y F F Y O O Y F F Y O O Y F F Y O O Y F F Y O O Y F F Y O O Y F F Y O O Y F F Y O O Y F F Y O O Y F F Y O O Y F F Y O O Y F F Y O O Y F Sb Pt Pt Sb Sb Pt Pt Sb Sb Pt Pt Sb Sb Pt Pt Sb Sb Pt Pt Sb Sb Pt Pt Sb Sb Pt Pt Sb Sb Pt Pt Sb Sb Pt Pt Sb Sb Pt Pt Sb Sb Pt Pt Sb Sb Pt Pt Sb Sb Pt Pt Sb Sb Pt Pt Sb Sb Pt Pt Sb Sb Pt Pt Sb Sb Pt Pt Sb Sb Pt Pt Sb Sb Pt Pt Sb Sb Pt Pt Sb", "substrate_atoms": 162, "positions_from_the_learned_potential_A": [[-5.68, 1.1, 7.46], [-7.57, 2.19, 8.52], [-7.57, 0.0, 9.09], [-7.57, 2.19, 10.78], [-9.47, 3.28, 11.34], [-5.68, 1.09, 12.4], [-5.68, 3.28, 13.76], [-5.68, 1.09, 14.8], [-7.57, 2.19, 15.36], [-5.68, 1.09, 17.07], [-7.57, 2.19, 17.63], [-7.57, 0.0, 18.68], [-7.57, 2.19, 20.07], [-9.47, 3.28, 21.1], [-5.68, 1.1, 21.67], [-5.68, 3.28, 23.36], [-5.68, 1.1, 23.91], [-7.54, 2.18, 25.01], [-7.57, 4.38, 7.46], [-9.46, 5.46, 8.52], [-9.46, 3.28, 9.09], [-9.46, 5.47, 10.78], [-11.36, 6.56, 11.34], [-7.57, 4.37, 12.4], [-7.57, 6.56, 13.76], [-7.57, 4.37, 14.8], [-9.47, 5.46, 15.36], [-7.57, 4.37, 17.07], [-9.47, 5.46, 17.63], [-9.47, 3.28, 18.68], [-9.46, 5.46, 20.07], [-11.36, 6.56, 21.1], [-7.58, 4.36, 21.68], [-7.57, 6.54, 23.37], [-7.57, 4.36, 23.92], [-9.51, 5.44, 24.99], [-9.46, 7.65, 7.46], [-11.36, 8.74, 8.52], [-11.36, 6.56, 9.09], [-11.36, 8.74, 10.78], [-0.0, 0.0, 11.34], [-9.47, 7.65, 12.4], [-9.47, 9.84, 13.76], [-9.47, 7.65, 14.8], [-11.36, 8.74, 15.36], [-9.47, 7.65, 17.07], [-11.36, 8.74, 17.63], [-11.36, 6.56, 18.68], [-11.36, 8.74, 20.07], [-0.0, 0.0, 21.11], [-9.46, 7.65, 21.67], [-7.57, 0.0, 23.35], [-9.47, 7.65, 23.9], [-11.31, 8.76, 25.0], [-1.89, 1.1, 7.46], [-3.79, 2.19, 8.52], [-3.78, 0.0, 9.09], [-3.79, 2.19, 10.78], [-5.68, 3.28, 11.34], [-1.89, 1.09, 12.4], [-1.89, 3.28, 13.76], [-1.89, 1.09, 14.8], [-3.79, 2.19, 15.36], [-1.89, 1.09, 17.07], [-3.79, 2.19, 17.63], [-3.79, 0.0, 18.68], [-3.78, 2.19, 20.07], [-5.68, 3.28, 21.1], [-1.9, 1.09, 21.68], [-1.9, 3.28, 23.36], [-1.9, 1.09, 23.93], [-3.78, 2.18, 24.98], [-3.78, 4.38, 7.46], [-5.68, 5.46, 8.52], [-5.68, 3.28, 9.09], [-5.68, 5.47, 10.78], [-7.57, 6.56, 11.34], [-3.79, 4.37, 12.4], [-3.79, 6.56, 13.76], [-3.79, 4.37, 14.8], [-5.68, 5.46, 15.36], [-3.79, 4.37, 17.07], [-5.68, 5.46, 17.63], [-5.68, 3.28, 18.68], [-5.68, 5.47, 20.07], [-7.57, 6.55, 21.1], [-3.79, 4.38, 21.67], [-3.78, 6.57, 23.38], [-3.79, 4.38, 23.93], [-5.68, 5.46, 25.03], [-5.68, 7.65, 7.46], [-7.57, 8.74, 8.52], [-7.57, 6.56, 9.09], [-7.57, 8.74, 10.78], [-7.57, 0.0, 11.34], [-5.68, 7.65, 12.4], [-5.68, 9.84, 13.76], [-5.68, 7.65, 14.8], [-7.57, 8.74, 15.36], [-5.68, 7.65, 17.07], [-7.57, 8.74, 17.63], [-7.57, 6.56, 18.68], [-7.57, 8.74, 20.07], [-7.57, 0.0, 21.1], [-5.68, 7.64, 21.68], [-5.69, 9.83, 23.37], [-5.68, 7.64, 23.93], [-7.6, 8.71, 24.98], [-9.46, 1.1, 7.46], [-11.36, 2.19, 8.52], [-11.36, 0.0, 9.09], [-11.36, 2.19, 10.78], [-1.89, 3.28, 11.34], [-9.47, 1.09, 12.4], [-9.47, 3.28, 13.76], [-9.47, 1.09, 14.8], [-11.36, 2.19, 15.36], [-9.47, 1.09, 17.07], [-11.36, 2.19, 17.63], [-11.36, 0.0, 18.68], [-11.36, 2.19, 20.07], [-1.9, 3.28, 21.1], [-9.47, 1.09, 21.67], [-9.46, 3.27, 23.37], [-9.46, 1.09, 23.92], [-11.42, 2.21, 25.01], [-11.36, 4.38, 7.46], [-1.89, 5.46, 8.52], [-1.89, 3.28, 9.09], [-1.89, 5.47, 10.78], [-3.79, 6.56, 11.34], [-11.36, 4.37, 12.4], [-11.36, 6.56, 13.76], [-11.36, 4.37, 14.8], [-1.89, 5.46, 15.36], [-11.36, 4.37, 17.07], [-1.89, 5.46, 17.63], [-1.89, 3.28, 18.68], [-1.89, 5.47, 20.07], [-3.79, 6.56, 21.11], [-11.36, 4.37, 21.67], [-11.36, 6.57, 23.36], [-11.37, 4.38, 23.91], [-1.85, 5.49, 24.99], [-1.89, 7.65, 7.46], [-3.79, 8.74, 8.52], [-3.78, 6.56, 9.09], [-3.79, 8.74, 10.78], [-3.79, 0.0, 11.34], [-1.89, 7.65, 12.4], [-1.89, 9.84, 13.76], [-1.89, 7.65, 14.8], [-3.79, 8.74, 15.36], [-1.89, 7.65, 17.07], [-3.79, 8.74, 17.63], [-3.79, 6.56, 18.68], [-3.79, 8.75, 20.07], [-5.68, 9.83, 21.11], [-1.9, 7.66, 21.67], [-11.36, 0.01, 23.38], [-1.89, 7.66, 23.93], [-3.82, 8.76, 25.03], [-6.34, 3.19, 40.54], [-5.87, 0.72, 39.33], [-8.32, 1.72, 39.34], [-10.31, 0.24, 38.26], [-7.1, 1.23, 36.97], [-8.52, 8.6, 35.79], [-10.98, 9.59, 35.79], [-9.56, 2.21, 34.58], [-6.34, 3.19, 33.37], [-5.87, 0.74, 32.16], [-8.33, 1.72, 32.16], [-10.32, 0.24, 30.99], [-7.12, 1.23, 29.68], [-5.11, 2.7, 28.66], [-7.56, 3.69, 28.61], [-9.55, 2.21, 27.46], [-11.26, 5.16, 40.54], [-10.79, 2.69, 39.33], [-1.89, 3.69, 39.34], [-3.88, 2.21, 38.26], [-0.66, 3.19, 36.97], [-0.19, 0.73, 35.79], [-2.65, 1.72, 35.79], [-3.12, 4.18, 34.58], [-11.26, 5.16, 33.37], [-10.79, 2.71, 32.16], [-1.89, 3.68, 32.16], [-3.88, 2.21, 30.99], [-0.65, 3.19, 29.68], [-10.03, 4.68, 28.62], [-1.15, 5.63, 28.65], [-3.14, 4.18, 27.47], [-4.82, 7.12, 40.54], [-4.35, 4.65, 39.33], [-6.81, 5.66, 39.34], [-8.8, 4.17, 38.26], [-5.58, 5.16, 36.97], [-5.11, 2.7, 35.79], [-7.57, 3.69, 35.79], [-8.04, 6.14, 34.58], [-4.82, 7.13, 33.37], [-4.35, 4.67, 32.17], [-6.81, 5.65, 32.16], [-8.8, 4.18, 30.98], [-5.59, 5.16, 29.7], [-3.6, 6.64, 28.65], [-6.05, 7.63, 28.62], [-8.02, 6.15, 27.46], [-9.74, 9.09, 40.54], [-9.28, 6.62, 39.33], [-11.73, 7.62, 39.34], [-2.36, 6.14, 38.26], [-10.5, 7.13, 36.97], [-10.03, 4.66, 35.79], [-1.13, 5.66, 35.79], [-1.61, 8.11, 34.58], [-9.75, 9.1, 33.37], [-9.28, 6.64, 32.16], [-11.73, 7.62, 32.17], [-2.37, 6.14, 31.0], [-10.51, 7.12, 29.69], [-8.52, 8.61, 28.64], [-10.99, 9.57, 28.64], [-1.63, 8.1, 27.48], [-1.41, 1.22, 40.54], [-2.84, 8.59, 39.33], [-5.29, 9.59, 39.34], [-7.28, 8.11, 38.26], [-4.07, 9.09, 36.97], [-3.59, 6.63, 35.79], [-6.06, 7.63, 35.79], [-4.64, 0.24, 34.58], [-1.42, 1.23, 33.37], [-2.84, 8.61, 32.17], [-5.3, 9.59, 32.17], [-7.28, 8.11, 30.99], [-4.07, 9.1, 29.7], [-0.19, 0.74, 28.63], [-2.65, 1.72, 28.62], [-4.63, 0.25, 27.47]], "relaxed_positions_A": [[-5.68, 1.1, 7.46], [-7.57, 2.19, 8.52], [-7.57, 0.0, 9.09], [-7.57, 2.19, 10.78], [-9.47, 3.28, 11.34], [-5.68, 1.09, 12.4], [-5.68, 3.28, 13.76], [-5.68, 1.09, 14.8], [-7.57, 2.19, 15.36], [-5.68, 1.09, 17.07], [-7.57, 2.19, 17.63], [-7.57, 0.0, 18.68], [-7.57, 2.19, 20.04], [-9.47, 3.28, 21.09], [-5.68, 1.1, 21.64], [-5.67, 3.28, 23.33], [-5.68, 1.1, 23.89], [-7.54, 2.18, 24.95], [-7.57, 4.38, 7.46], [-9.46, 5.46, 8.52], [-9.46, 3.28, 9.09], [-9.46, 5.47, 10.78], [-11.36, 6.56, 11.34], [-7.57, 4.37, 12.4], [-7.57, 6.56, 13.76], [-7.57, 4.37, 14.8], [-9.47, 5.46, 15.36], [-7.57, 4.37, 17.07], [-9.47, 5.46, 17.63], [-9.47, 3.28, 18.68], [-9.47, 5.46, 20.04], [-11.36, 6.56, 21.08], [-7.57, 4.37, 21.65], [-7.58, 6.54, 23.34], [-7.56, 4.36, 23.9], [-9.5, 5.45, 24.94], [-9.46, 7.65, 7.46], [-11.36, 8.74, 8.52], [-11.36, 6.56, 9.09], [-11.36, 8.74, 10.78], [-0.0, 0.0, 11.34], [-9.47, 7.65, 12.4], [-9.47, 9.84, 13.76], [-9.47, 7.65, 14.8], [-11.36, 8.74, 15.36], [-9.47, 7.65, 17.07], [-11.36, 8.74, 17.63], [-11.36, 6.56, 18.68], [-11.36, 8.74, 20.04], [-0.0, 0.0, 21.09], [-9.46, 7.65, 21.64], [-7.57, 0.0, 23.32], [-9.47, 7.65, 23.89], [-11.32, 8.76, 24.94], [-1.89, 1.1, 7.46], [-3.79, 2.19, 8.52], [-3.78, 0.0, 9.09], [-3.79, 2.19, 10.78], [-5.68, 3.28, 11.34], [-1.89, 1.09, 12.4], [-1.89, 3.28, 13.76], [-1.89, 1.09, 14.8], [-3.79, 2.19, 15.36], [-1.89, 1.09, 17.07], [-3.79, 2.19, 17.63], [-3.79, 0.0, 18.68], [-3.78, 2.18, 20.04], [-5.68, 3.28, 21.08], [-1.89, 1.09, 21.66], [-1.9, 3.28, 23.33], [-1.9, 1.09, 23.91], [-3.79, 2.18, 24.94], [-3.78, 4.38, 7.46], [-5.68, 5.46, 8.52], [-5.68, 3.28, 9.09], [-5.68, 5.47, 10.78], [-7.57, 6.56, 11.34], [-3.79, 4.37, 12.4], [-3.79, 6.56, 13.76], [-3.79, 4.37, 14.8], [-5.68, 5.46, 15.36], [-3.79, 4.37, 17.07], [-5.68, 5.46, 17.63], [-5.68, 3.28, 18.68], [-5.68, 5.47, 20.04], [-7.57, 6.55, 21.09], [-3.79, 4.38, 21.64], [-3.78, 6.56, 23.34], [-3.79, 4.38, 23.9], [-5.68, 5.46, 24.96], [-5.68, 7.65, 7.46], [-7.57, 8.74, 8.52], [-7.57, 6.56, 9.09], [-7.57, 8.74, 10.78], [-7.57, 0.0, 11.34], [-5.68, 7.65, 12.4], [-5.68, 9.84, 13.76], [-5.68, 7.65, 14.8], [-7.57, 8.74, 15.36], [-5.68, 7.65, 17.07], [-7.57, 8.74, 17.63], [-7.57, 6.56, 18.68], [-7.57, 8.74, 20.04], [-7.57, 0.0, 21.08], [-5.68, 7.65, 21.65], [-5.69, 9.83, 23.34], [-5.68, 7.64, 23.91], [-7.59, 8.71, 24.94], [-9.46, 1.1, 7.46], [-11.36, 2.19, 8.52], [-11.36, 0.0, 9.09], [-11.36, 2.19, 10.78], [-1.89, 3.28, 11.34], [-9.47, 1.09, 12.4], [-9.47, 3.28, 13.76], [-9.47, 1.09, 14.8], [-11.36, 2.19, 15.36], [-9.47, 1.09, 17.07], [-11.36, 2.19, 17.63], [-11.36, 0.0, 18.68], [-11.36, 2.19, 20.04], [-1.9, 3.28, 21.09], [-9.47, 1.09, 21.64], [-9.46, 3.27, 23.34], [-9.46, 1.09, 23.89], [-11.4, 2.2, 24.95], [-11.36, 4.38, 7.46], [-1.89, 5.46, 8.52], [-1.89, 3.28, 9.09], [-1.89, 5.47, 10.78], [-3.79, 6.56, 11.34], [-11.36, 4.37, 12.4], [-11.36, 6.56, 13.76], [-11.36, 4.37, 14.8], [-1.89, 5.46, 15.36], [-11.36, 4.37, 17.07], [-1.89, 5.46, 17.63], [-1.89, 3.28, 18.68], [-1.89, 5.46, 20.04], [-3.79, 6.56, 21.08], [-11.36, 4.37, 21.65], [-11.36, 6.57, 23.32], [-11.36, 4.37, 23.9], [-1.87, 5.49, 24.94], [-1.89, 7.65, 7.46], [-3.79, 8.74, 8.52], [-3.78, 6.56, 9.09], [-3.79, 8.74, 10.78], [-3.79, 0.0, 11.34], [-1.89, 7.65, 12.4], [-1.89, 9.84, 13.76], [-1.89, 7.65, 14.8], [-3.79, 8.74, 15.36], [-1.89, 7.65, 17.07], [-3.79, 8.74, 17.63], [-3.79, 6.56, 18.68], [-3.79, 8.75, 20.04], [-5.68, 9.83, 21.09], [-1.9, 7.65, 21.64], [-11.36, 0.0, 23.34], [-1.89, 7.65, 23.9], [-3.81, 8.75, 24.96], [-6.33, 3.19, 40.54], [-5.86, 0.73, 39.34], [-8.32, 1.73, 39.34], [-10.31, 0.24, 38.26], [-7.09, 1.23, 36.98], [-8.51, 8.6, 35.79], [-10.97, 9.6, 35.79], [-9.55, 2.22, 34.59], [-6.33, 3.2, 33.37], [-5.87, 0.74, 32.19], [-8.32, 1.72, 32.18], [-10.31, 0.25, 31.02], [-7.11, 1.23, 29.7], [-5.11, 2.69, 28.7], [-7.56, 3.7, 28.67], [-9.54, 2.22, 27.51], [-11.25, 5.16, 40.54], [-10.78, 2.69, 39.34], [-1.88, 3.69, 39.34], [-3.87, 2.21, 38.26], [-0.65, 3.2, 36.98], [-0.18, 0.73, 35.79], [-2.64, 1.73, 35.79], [-3.12, 4.18, 34.59], [-11.25, 5.17, 33.37], [-10.78, 2.71, 32.19], [-1.88, 3.69, 32.19], [-3.87, 2.22, 31.03], [-0.64, 3.2, 29.7], [-10.02, 4.67, 28.67], [-1.13, 5.65, 28.68], [-3.14, 4.18, 27.52], [-4.81, 7.13, 40.54], [-4.35, 4.66, 39.34], [-6.8, 5.66, 39.34], [-8.79, 4.18, 38.26], [-5.58, 5.17, 36.98], [-5.1, 2.7, 35.79], [-7.56, 3.7, 35.79], [-8.04, 6.15, 34.59], [-4.82, 7.13, 33.37], [-4.35, 4.67, 32.19], [-6.8, 5.66, 32.19], [-8.79, 4.18, 31.02], [-5.59, 5.17, 29.7], [-3.6, 6.64, 28.69], [-6.04, 7.65, 28.68], [-8.0, 6.16, 27.51], [-9.74, 9.1, 40.54], [-9.27, 6.63, 39.34], [-11.72, 7.63, 39.34], [-2.36, 6.15, 38.26], [-10.5, 7.13, 36.98], [-10.02, 4.67, 35.79], [-1.13, 5.66, 35.79], [-1.6, 8.12, 34.59], [-9.74, 9.1, 33.37], [-9.27, 6.64, 32.19], [-11.72, 7.62, 32.18], [-2.36, 6.15, 31.03], [-10.5, 7.13, 29.7], [-8.51, 8.6, 28.68], [-10.98, 9.58, 28.67], [-1.62, 8.11, 27.52], [-1.41, 1.23, 40.54], [-2.83, 8.59, 39.34], [-5.29, 9.6, 39.34], [-7.28, 8.11, 38.26], [-4.06, 9.1, 36.98], [-3.59, 6.64, 35.79], [-6.05, 7.63, 35.79], [-4.63, 0.25, 34.59], [-1.41, 1.23, 33.37], [-2.83, 8.61, 32.19], [-5.29, 9.59, 32.19], [-7.28, 8.12, 31.03], [-4.05, 9.11, 29.71], [-0.18, 0.74, 28.67], [-2.63, 1.74, 28.68], [-4.62, 0.26, 27.51]], "largest_force_eV_per_A": 0.01}, "run_times": ["structure search with the learned potential PET-MAD and D3 (242 atoms): 339 s on 16 vCPUs (AMD EPYC).", "r²SCAN+rVV10 potentials and edges of a bulk crystal in our DFT code (6 atoms): 11 s on 16 vCPUs (AMD EPYC).", "HSE06 band edges of a bulk crystal in our DFT code (6 atoms): 9 s on 16 vCPUs (AMD EPYC).", "r²SCAN+rVV10 relaxation of a slab in our DFT code, 3 runs (80 to 242 atoms): 149 to 1,416 s each on 16 vCPUs (AMD EPYC).", "r²SCAN+rVV10 single point of a slab in our DFT code (242 atoms): 968 s on 60 vCPUs (Intel Xeon).", "r²SCAN+rVV10 single point of a slab in our DFT code, 2 runs (80 to 162 atoms): 180 to 243 s each on 16 vCPUs (AMD EPYC)."]}